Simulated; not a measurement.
{"material": "F-43m AlP(110) on Pm-3m Ca₃SnO(110)", "family": "junctions of semiconductors and insulators", "design": {"substrate": "Ca3SnO", "film": "AlP", "fit": 1}, "method": "One abrupt interface between two stoichiometric slabs in vacuum, at 0 K, with the film strained to the substrate. Each crystal was relaxed beforehand in r²SCAN+rVV10 in VASP. The learned potential PET-MAD ranked its faces and endings, and with D3 chose the arrangement, and but for a ferromagnet set the film's thinning and inner displacements and each slab's far face, which DFT holds as they are. r²SCAN+rVV10 in our DFT code (PAW, 480 eV, dipole correction) relaxed up to 6 Å on each side of the interface, and the same atoms of each slab alone, for up to three pairs of endings. The values are those of the pair with the highest work of separation less what its two cuts cost in the potential. Band edges are those of the unstrained bulk crystals in HSE06, plus any spin–orbit shift from r²SCAN in VASP, lined up by the atoms' potentials in each slab's middle, and followed to the interface along any field there.", "check_against_measurements": {"summary": "The valence offsets were compared with published measurements on 103 pairs, whatever face was measured, and the conduction offsets on 40, many of them derived from measured gaps. They were 0.91 and 0.93 eV off (root mean square). Half of the valence offsets were within 0.38 eV, but 19 missed by over 1 eV, and the worst by 3.9 eV. Sorted afterwards, those with a face that is said to be made neutral by a partly filled plane, or with a warning of a field, did no better than predicting no change, and those with a gap of over 6 eV were about 1.2 eV off. The work and the dipole are unchecked. About a fifth of the library was added after this comparison: most of its magnets, ordered alloys and semimetals, every crystal of over 24 atoms, and those with Pr, Nd or a noble gas.", "properties": {"valence offset": {"bar": "missed, with a mean error in a change of 0.92 eV, against a bar of 0.35 and 1.76 for predicting no change", "least_change_taken_as_resolved": "0.95 eV"}, "conduction offset": {"bar": "missed, with a mean error in a change of 0.70 eV, against a bar of 0.35 and 1.42 for predicting no change", "least_change_taken_as_resolved": "0.95 eV"}}}, "known_limit": "An outer plane is only partly filled on Ca₃SnO(110) (which keeps Ca of a plane of Ca₂). Such a face's bare levels may be far from a real surface's, and so may the line-up where the crystals hardly bond. The comparison with measurements didn't count these among its partly filled polar planes. Our DFT code often warns that a k-mesh, which is shifted off Γ, lacks the crystal's symmetry. For 107 bulk crystals with that warning, the HSE06 gaps were within 0.1 eV of VASP's. Its effect on the slabs is untested.", "warnings": ["Nothing tests whether the two crystals would react, or whether this interface could be grown. Other faces, endings or oxygen contents can give very different values."], "caution": "Some of these results are doubtful; see the notes after them.", "substrate": {"formula": "Ca3SnO", "space_group": "Pm-3m", "lattice_lengths_A": [4.809, 4.809, 4.809], "face": "(110)", "cells_in_the_ending": 1, "outer_planes_before_relaxing": "Ca, CaSnO at 1.7 Å", "hse06_gap_eV": 0.24, "spin_orbit_coupling_included": true, "bare_ionisation_energy_eV": 1.86, "bare_electron_affinity_eV": 1.62}, "film": {"formula": "AlP", "space_group": "F-43m", "lattice_lengths_A": [5.464, 5.464, 5.464], "face": "(110)", "cells_in_the_ending": 1, "outer_planes_before_relaxing": "AlP, AlP at 1.9 Å", "hse06_gap_eV": 2.27, "spin_orbit_coupling_included": false, "bare_ionisation_energy_eV": 6.38, "bare_electron_affinity_eV": 4.11}, "fit": "3 cells of AlP(110) on 2 of Ca₃SnO(110), with [1-1-2] along [1-10], in 65.4 Å² and 130 atoms; the film is strained by +1.6% and +1.6% in the plane and −0.7% along its normal", "values": {"valence_offset_eV": -2.38, "conduction_offset_eV": -0.36, "work_of_separation_J_per_m2": 0.96, "shortest_distance_across_A": 2.64, "interface_dipole_eV": 2.13, "alignment": "a broken gap (type III), with the lower conduction edge in AlP and the higher valence edge in Ca₃SnO"}, "standard_errors": {"valence_offset_eV": 0.2, "conduction_offset_eV": 0.2}, "definitions": {"valence_offset_eV": "The film's valence edge less the substrate's.", "conduction_offset_eV": "The film's conduction edge less the substrate's.", "work_of_separation_J_per_m2": "The energy to part the interface into two relaxed slabs, with the film still strained.", "shortest_distance_across_A": "The shortest distance between an atom of the substrate and one of the film.", "interface_dipole_eV": "How far joining raises the film's levels against the substrate's, from where a common vacuum level puts them.", "standard_errors": "Rough allowances for tied endings, a field in a slab or charge in r²SCAN's bands. They aren't statistical, and leave out the method's own error."}, "search": ["the learned potential PET-MAD, with D3's dispersion, relaxed 32 placings, and has a work of separation of 0.97 J/m² for this one", "Ca₃SnO ends, before relaxing and in one cell of its face, in Ca, CaSnO at 1.7 Å", "AlP ends, before relaxing and in one cell of its face, in AlP, AlP at 1.9 Å"], "other_endings": [], "bonding": "shortest distance across 2.64 Å (P–Ca, the film's atom first); contacts within 1.17 times their covalent radii and 0.7 Å of both atoms' shortest: P–Ca 10.7 per nm² at 2.64–3.25 Å, Al–Sn 3.1 per nm² at 2.76–3.03 Å, Al–Ca 4.6 per nm² at 3.06–3.43 Å", "structure": {"cell_A": [[0.0, 6.801, 0.0], [-9.618, 0.0, 0.0], [0.0, 0.0, 56.0]], "symbols": "Ca Ca Sn O Ca Ca Ca Sn O Ca Ca Ca Sn O Ca Ca Ca Sn O Ca Ca Ca Sn O Ca Ca Ca Sn O Ca Ca Ca Sn O Ca Ca Ca Sn O Ca Ca Ca Sn O Ca Ca Ca Sn O Ca Ca Ca Sn O Ca Ca Ca Sn O Ca Ca Ca Sn O Ca Ca Ca Sn O Ca Al P Al P Al P Al P Al P Al P Al P Al P Al P Al P Al P Al P Al P Al P Al P Al P Al P Al P Al P Al P Al P Al P Al P Al P Al P Al P Al P Al P Al P Al P", "substrate_atoms": 70, "positions_from_the_learned_potential_A": [[-2.41, 5.44, 6.92], [-4.81, 3.31, 8.23], [-4.81, 6.73, 8.32], [-2.41, 3.6, 8.27], [-2.41, 1.62, 9.76], [-2.41, 5.02, 10.1], [-4.81, 0.03, 11.66], [-4.81, 3.36, 11.68], [-2.41, 6.8, 11.69], [-2.4, 5.1, 13.35], [-2.4, 1.7, 13.35], [-4.81, 3.4, 15.05], [-4.81, 0.0, 15.05], [-2.4, 3.4, 15.05], [-2.4, 1.7, 16.75], [-2.4, 5.1, 16.75], [-4.81, 0.0, 18.45], [-4.81, 3.4, 18.45], [-2.4, 0.0, 18.45], [-2.4, 5.1, 20.15], [-2.4, 1.7, 20.15], [-4.81, 3.4, 21.85], [-4.81, 0.0, 21.85], [-2.4, 3.4, 21.85], [-2.4, 1.7, 23.55], [-2.4, 5.1, 23.55], [-4.8, 0.03, 25.24], [-4.79, 3.33, 25.17], [-2.42, 0.01, 25.21], [-2.48, 5.07, 26.92], [-2.49, 1.71, 27.08], [-4.82, 3.13, 28.98], [-4.76, 6.59, 28.61], [-2.42, 3.51, 28.51], [-2.31, 4.86, 30.31], [-7.22, 5.44, 6.92], [-0.0, 3.31, 8.23], [-0.0, 6.73, 8.32], [-7.22, 3.6, 8.27], [-7.21, 1.62, 9.76], [-7.21, 5.02, 10.1], [-0.0, 0.03, 11.66], [-0.0, 3.36, 11.68], [-7.22, 6.8, 11.69], [-7.21, 5.1, 13.35], [-7.21, 1.7, 13.35], [0.0, 3.4, 15.05], [0.0, 0.0, 15.05], [-7.21, 3.4, 15.05], [-7.21, 1.7, 16.75], [-7.21, 5.1, 16.75], [0.0, 0.0, 18.45], [0.0, 3.4, 18.45], [-7.21, 0.0, 18.45], [-7.21, 5.1, 20.15], [-7.21, 1.7, 20.15], [0.0, 3.4, 21.85], [0.0, 0.0, 21.85], [-7.21, 3.4, 21.85], [-7.21, 1.7, 23.55], [-7.21, 5.1, 23.55], [-0.02, 0.03, 25.35], [-0.0, 3.41, 25.21], [-7.21, 6.77, 25.26], [-7.06, 4.88, 26.71], [-7.21, 1.56, 27.19], [-0.01, 3.3, 28.62], [-0.3, 0.17, 28.76], [-7.23, 3.49, 28.48], [-7.47, 5.42, 29.69], [-4.38, 3.27, 48.49], [-3.41, 5.3, 49.08], [-4.14, 6.35, 47.09], [-3.33, 1.8, 47.02], [-4.14, 2.95, 45.09], [-3.34, 5.22, 45.12], [-4.14, 6.34, 43.19], [-3.32, 1.79, 43.19], [-4.14, 2.94, 41.27], [-3.32, 5.2, 41.27], [-4.14, 6.34, 39.35], [-3.32, 1.79, 39.35], [-4.14, 2.94, 37.44], [-3.32, 5.2, 37.44], [-4.09, 6.35, 35.45], [-3.33, 1.83, 35.5], [-4.02, 3.01, 33.56], [-3.36, 5.31, 33.33], [-4.51, 6.78, 31.43], [-3.36, 2.06, 31.52], [-7.58, 1.01, 48.49], [-6.61, 3.03, 49.08], [-7.34, 4.08, 47.09], [-6.53, 6.33, 47.02], [-7.35, 0.69, 45.09], [-6.55, 2.95, 45.12], [-7.34, 4.08, 43.19], [-6.53, 6.33, 43.19], [-7.34, 0.68, 41.27], [-6.53, 2.93, 41.27], [-7.34, 4.08, 39.35], [-6.53, 6.33, 39.35], [-7.34, 0.68, 37.44], [-6.53, 2.93, 37.44], [-7.35, 4.09, 35.62], [-6.5, 6.31, 35.6], [-7.48, 0.71, 33.85], [-6.42, 2.83, 33.8], [-7.56, 4.32, 32.56], [-6.73, 6.41, 32.01], [-1.17, 5.54, 48.49], [-0.2, 0.77, 49.08], [-0.93, 1.81, 47.09], [-0.12, 4.06, 47.02], [-0.94, 5.22, 45.09], [-0.13, 0.68, 45.12], [-0.93, 1.81, 43.19], [-0.12, 4.06, 43.19], [-0.93, 5.21, 41.27], [-0.12, 0.66, 41.27], [-0.93, 1.81, 39.35], [-0.12, 4.06, 39.35], [-0.93, 5.21, 37.44], [-0.12, 0.66, 37.44], [-0.96, 1.78, 35.51], [-0.13, 4.04, 35.48], [-0.96, 5.13, 33.54], [-0.22, 0.6, 33.56], [-0.94, 1.55, 31.44], [-0.0, 3.86, 31.61]], "relaxed_positions_A": [[-2.41, 5.44, 6.92], [-4.81, 3.31, 8.23], [-4.81, 6.73, 8.32], [-2.41, 3.6, 8.27], [-2.41, 1.62, 9.76], [-2.41, 5.02, 10.1], [-4.81, 0.03, 11.66], [-4.81, 3.36, 11.68], [-2.41, 6.8, 11.69], [-2.4, 5.1, 13.35], [-2.4, 1.7, 13.35], [-4.81, 3.4, 15.05], [-4.81, 0.0, 15.05], [-2.4, 3.4, 15.05], [-2.4, 1.7, 16.75], [-2.4, 5.1, 16.75], [-4.81, 0.0, 18.45], [-4.81, 3.4, 18.45], [-2.4, 0.0, 18.45], [-2.4, 5.1, 20.15], [-2.4, 1.7, 20.15], [-4.81, 3.4, 21.85], [-4.81, 0.0, 21.85], [-2.4, 3.4, 21.85], [-2.4, 1.7, 23.55], [-2.4, 5.1, 23.55], [-4.8, 0.03, 25.22], [-4.8, 3.34, 25.21], [-2.42, 0.01, 25.22], [-2.47, 5.08, 26.92], [-2.49, 1.73, 27.04], [-4.83, 3.14, 28.92], [-4.78, 6.58, 28.58], [-2.42, 3.5, 28.5], [-2.32, 4.81, 30.33], [-7.22, 5.44, 6.92], [-0.0, 3.31, 8.23], [-0.0, 6.73, 8.32], [-7.22, 3.6, 8.27], [-7.21, 1.62, 9.76], [-7.21, 5.02, 10.1], [-0.0, 0.03, 11.66], [-0.0, 3.36, 11.68], [-7.22, 6.8, 11.69], [-7.21, 5.1, 13.35], [-7.21, 1.7, 13.35], [0.0, 3.4, 15.05], [0.0, 0.0, 15.05], [-7.21, 3.4, 15.05], [-7.21, 1.7, 16.75], [-7.21, 5.1, 16.75], [0.0, 0.0, 18.45], [0.0, 3.4, 18.45], [-7.21, 0.0, 18.45], [-7.21, 5.1, 20.15], [-7.21, 1.7, 20.15], [0.0, 3.4, 21.85], [0.0, 0.0, 21.85], [-7.21, 3.4, 21.85], [-7.21, 1.7, 23.55], [-7.21, 5.1, 23.55], [-0.02, 0.03, 25.32], [-0.01, 3.41, 25.24], [-7.21, 6.78, 25.28], [-7.09, 4.89, 26.72], [-7.22, 1.59, 27.15], [-0.02, 3.28, 28.6], [-0.36, 0.15, 28.76], [-7.25, 3.5, 28.49], [-7.52, 5.46, 29.7], [-4.35, 3.26, 48.51], [-3.38, 5.28, 49.1], [-4.12, 6.33, 47.11], [-3.3, 1.78, 47.03], [-4.12, 2.94, 45.1], [-3.32, 5.2, 45.13], [-4.11, 6.33, 43.2], [-3.3, 1.78, 43.2], [-4.11, 2.93, 41.29], [-3.3, 5.18, 41.29], [-4.11, 6.33, 39.37], [-3.3, 1.78, 39.37], [-4.11, 2.93, 37.45], [-3.3, 5.18, 37.45], [-4.06, 6.34, 35.43], [-3.31, 1.82, 35.51], [-3.99, 3.01, 33.56], [-3.33, 5.31, 33.34], [-4.5, 6.84, 31.32], [-3.33, 2.08, 31.52], [-7.56, 0.99, 48.51], [-6.59, 3.02, 49.1], [-7.32, 4.06, 47.11], [-6.51, 6.31, 47.03], [-7.33, 0.67, 45.1], [-6.52, 2.93, 45.13], [-7.32, 4.06, 43.2], [-6.51, 6.31, 43.2], [-7.32, 0.66, 41.29], [-6.51, 2.91, 41.29], [-7.32, 4.06, 39.37], [-6.51, 6.31, 39.37], [-7.32, 0.66, 37.45], [-6.51, 2.91, 37.45], [-7.33, 4.08, 35.62], [-6.48, 6.29, 35.61], [-7.47, 0.67, 33.83], [-6.4, 2.8, 33.81], [-7.52, 4.26, 32.52], [-6.66, 6.34, 32.03], [-1.15, 5.52, 48.51], [-0.18, 0.75, 49.1], [-0.91, 1.8, 47.11], [-0.1, 4.05, 47.03], [-0.91, 5.2, 45.1], [-0.11, 0.67, 45.13], [-0.91, 1.79, 43.2], [-0.1, 4.05, 43.2], [-0.91, 5.19, 41.29], [-0.1, 0.65, 41.29], [-0.91, 1.79, 39.37], [-0.1, 4.05, 39.37], [-0.91, 5.19, 37.45], [-0.1, 0.65, 37.45], [-0.94, 1.76, 35.5], [-0.12, 4.02, 35.5], [-0.93, 5.12, 33.54], [-0.2, 0.6, 33.55], [-0.92, 1.52, 31.4], [0.02, 3.84, 31.62]], "largest_force_eV_per_A": 0.018}, "notes_on_the_results": {"warnings": ["r²SCAN all but closes Ca₃SnO's gap, so its edges are less sure.", "In r²SCAN's narrower gaps the two crystals' bands overlap, so charge that passes between them may make the offsets too small."]}, "run_times": ["structure search with the learned potential PET-MAD and D3 (130 atoms): 280 s on 16 vCPUs (AMD EPYC).", "r²SCAN+rVV10 potentials and edges of a bulk crystal in our DFT code, 2 runs (2 to 5 atoms): 4 to 12 s each on 16 vCPUs (AMD EPYC).", "HSE06 band edges of a bulk crystal in our DFT code, 2 runs (2 to 5 atoms): 4 to 8 s each on 16 vCPUs (AMD EPYC).", "r²SCAN+rVV10 relaxation of a slab in our DFT code, 3 runs (60 to 130 atoms): 29 to 366 s each on 16 vCPUs (AMD EPYC, Intel Xeon).", "r²SCAN+rVV10 single point of a slab in our DFT code, 3 runs (60 to 130 atoms): 13 to 155 s each on 16 vCPUs (AMD EPYC, Intel Xeon)."]}